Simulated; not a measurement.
{"formula": "GaTa2V2Se8", "space_group": "Imm2", "property": "magnetic ground state among collinear orders", "method": {"name": "r²SCAN", "program": "dft", "known_error": "On insulators without a U in our tests, it told rightly whether a magnet has a net moment or is an antiferromagnet in 124 of 135, missed measured ordered moments by 0.4 μB on average, and gave an order to 9 of 22 that really have none. Its competing phases and elements may have used any of our builds. Put on one zero, their energies agreed within 0.13 meV per atom in nine of ten, but about one magnetic run in fifty ended in another state."}, "notes": ["The moments are spins alone, and a site's is that within a sphere whose radius is about 0.4 of its atom's shortest bond.", "The values with spin–orbit coupling rest on a further run, with no atom moved and the spins started along c. All the others leave it out."], "caution": "Some of these results are doubtful; see the notes after them.", "values": {"magnetic_order": "ferrimagnetic", "kind_of_order_is_decided_in_this_method": false, "net_moment_μB_per_formula_unit": 1.0, "magnetisation_T": 0.041, "site_moments_μB": {"Ta": 0.23, "V": [2.1, -1.97]}, "with_spin_orbit": {"sizes_of_spin_moments_μB": {"Ta": 0.23, "V": {"from": 1.97, "to": 2.1}}, "net_spin_moment_μB_per_formula_unit": 0.99}, "without_it_on_the_same_k_points": {"sizes_of_spin_moments_μB": {"Ta": 0.23, "V": {"from": 1.97, "to": 2.1}}, "net_spin_moment_μB_per_formula_unit": 1.0}, "list_of_orders": [{"order": "parallel spins", "energy_meV_per_magnetic_atom": 0}, {"order": "spins opposed in none of the V–V pairs at 3.21 Å, none at 4.20 Å, 1/4 at 6.38 Å, half at 7.32 Å and 1/4 at 7.36 Å", "energy_meV_per_magnetic_atom": 1.9}, {"order": "spins opposed in none of the V–V pairs at 3.21 Å, none at 4.20 Å, half at 6.38 Å, all at 7.32 Å and half at 7.36 Å", "energy_meV_per_magnetic_atom": 4.0}, {"order": "spins opposed in none of the V–V pairs at 3.21 Å, none at 4.20 Å, all at 6.38 Å, none at 7.32 Å and all at 7.36 Å", "energy_meV_per_magnetic_atom": 4.9}, {"order": "the ground state's order (spins opposed in all of the V–V pairs at 3.21 Å, all at 4.20 Å, none at 6.38 Å, none at 7.32 Å and all at 7.36 Å)", "energy_meV_per_magnetic_atom": 11.7}]}, "structure": {"cell": {"a": 7.38, "b": 7.437, "c": 10.37}, "sites": [["Ga", "2a", 0, 0, 0], ["Ta", "4c", 0.2094, 0, 0.3948], ["V", "4d", 0, 0.223, 0.6062], ["Se", "4c", 0.2593, 0, 0.6272], ["Se", "4c", 0.272, 0, 0.1301], ["Se", "4d", 0, 0.2627, 0.363], ["Se", "4d", 0, 0.2685, 0.8616]], "relaxed_in": "r²SCAN", "starting_structure": "a guess, made by putting other elements into another crystal's structure, and relaxing or resizing it with learned potentials"}, "ground_state": {"method": "r²SCAN", "program": "dft", "energy_above_hull_meV_per_atom": 0}, "notes_on_the_results": {"notes": ["By their coarse meshes of k-points, the list's energies can be several meV off.", "The magnetic order is undecided, since the runs disagree on how the lowest states rank. One of them has opposed spins and no net moment, and the values are for another. Spins are opposed in all of the V–V pairs at 3.32 Å and in all at 4.12 Å.", "This is the lowest state found from 11 collinear starts. The list's distances and energies, per V, are from rougher runs with fewer k-points, on the structure relaxed from parallel spins. With the two compared states relaxed and with the full k-points, this state lies 35 meV per V below parallel spins. The list leaves out further states, from +7.8 up.", "In its magnetic order, a distortion shifts atoms by up to 0.04 Å, which is averaged out in the structure that is given.", "Calculated moments can open a gap as narrow as this crystal's in one that is really a metal, as r²SCAN's do in TaSe₂, though a real gap may also be wider."]}}